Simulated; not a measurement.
{"property": "energy of slip along a plane", "host": "CoSi2", "host_structure": "fluorite-type", "slip": "slip by 1/2[1 -1 0] on (1 1 1)", "condition": "+3% of normal strain", "series": ["The slip by 1/2[1 -1 0] on (1 1 1) in fluorite-type CoSi2, by normal strain"], "definition": "It's the generalised stacking-fault energy: the excess over the perfect crystal, for each unit of area, as the crystal above a plane slips on that below. Its highest value is the unstable fault energy, and isn't a dislocation's Peierls barrier. On the straight path the atoms and the cell relax only along the normal. Its second half mirrors its first. On the free path they also relax sideways, at right angles to the vector. No atom relaxes along the vector, and the plane keeps its smallest cell, so a lower route may exist. Where the plane has unlike gaps between its layers of atoms, the curve is for one of them, which the structure shows. The strain lies along the normal, with the plane's lattice held. Every functional's energy is at r²SCAN's constant normal stress, and counts the work done against that, which is most of the strain's effect, so their agreement on it says little.", "method": "r²SCAN, with plane waves and PAW, in a leaning periodic cell of 21 atoms with no vacuum, and one slip plane in its 22 Å. The learned potential PET-MAD mapped 143 shifts, up to 1.3 Å to either side of the straight path, in the unstrained neutral crystal. Its lowest route gave the free path's starts. The plane waves faded out smoothly about a cutoff of 510 eV, with Gaussian smearing of 0.2 eV, and energies are taken to zero width. It was relaxed on 9×9×1 k-points, and its energy is on 15×15×2. The DFT code's search for lower electronic states ran on each final structure, and included magnetic ones. PBEsol, RPBE and LDA repeated the highest points as single points on r²SCAN's structures, at 390, 390 and 390 eV. The structures were scaled by 0.999 for PBEsol, 1.014 for RPBE and 0.992 for LDA, which brings the pure host to that functional's own volume. There is no spin–orbit coupling, and no vibration or temperature. Neighbours are listed out to 2.81 Å, or to 1.22 times the nearest one's distance if that is more.", "known_errors": "The energy of slip hasn't been checked against measurements. Cells half as long again moved six curves' tops by 0.3% on average. A search on a wider grid, with about four times the points, found no lower unbroken path for any of 20 curves drawn at random. The effect of strain or of carriers hasn't been checked against measurements.", "geometry_r2SCAN": {"vector_in_the_printed_cells_ang": [1.879, -3.255, 0.0], "its_length_ang": 3.759, "gap_between_the_atomic_planes_ang": 1.525}, "straight_path": {"highest_energy_mJ_per_m2": {"r2SCAN": 1723, "PBEsol": 1700, "RPBE": 1364, "LDA": 1762}, "agreement": "The methods agree on the sign. They span 398, or 24% of their mean size.", "its_share_of_the_vector": 0.5, "steepest_slope_r2SCAN_GPa": 15.58, "curve_r2SCAN": {"share_of_the_vector": [0.071, 0.143, 0.214, 0.286, 0.357, 0.429, 0.5], "energy_mJ_per_m2": [103, 385, 707, 1097, 1486, 1691, 1723], "restoring_stress_GPa": [7.81, 12.11, 13.21, 15.54, 12.0, 2.57, 0.0], "expansion_along_the_normal_ang": [0.0, -0.05, -0.13, -0.11, 0.01, 0.37, 0.47], "shortest_distance_across_the_plane_ang": ["Co–Si 2.37", "Si–Si 2.40", "Si–Si 2.36", "Si–Si 2.33", "Si–Si 2.37", "Si–Si 2.54", "Si–Si 2.60"]}, "at_the_highest_point_r2SCAN": {"on_the_coarser_mesh_mJ_per_m2": 1645, "nearest_inequivalent_atoms": [{"element": "Co", "height_ang": -4.98, "neighbours_ang": "3 Si at 2.306, 3 Si at 2.322, 1 Si at 2.331, 1 Si at 2.350", "bader_charge_e": -1.06}, {"element": "Si", "height_ang": -4.2, "neighbours_ang": "3 Co at 2.306, 1 Co at 2.313, 3 Si at 2.667, 3 Si at 2.701", "bader_charge_e": 0.62}, {"element": "Si", "height_ang": -2.65, "neighbours_ang": "3 Co at 2.300, 1 Co at 2.331, 3 Si at 2.620, 3 Si at 2.667", "bader_charge_e": 0.57}, {"element": "Co", "height_ang": -1.89, "neighbours_ang": "3 Si at 2.282, 3 Si at 2.300, 1 Si at 2.313", "bader_charge_e": -0.98}, {"element": "Si", "height_ang": -1.18, "neighbours_ang": "3 Co at 2.282, 1 Si at 2.603, 3 Si at 2.620", "bader_charge_e": 0.34}], "cell_ang": [[3.759, 0.0, 0.0], [1.879, 3.255, 0.0], [-0.94, -0.543, 22.6]], "atoms_ang": ["Si 0.000 0.000 0.592", "Co 1.879 1.085 1.409", "Si 3.759 2.170 2.219", "Si 1.879 1.085 3.743", "Co 3.759 2.170 4.570", "Si 0.000 0.000 5.351", "Si 3.759 2.170 6.900", "Co 0.000 0.000 7.664", "Si 1.879 1.085 8.368", "Si 2.819 1.628 10.734", "Co 4.698 2.713 11.439", "Si 0.940 0.543 12.202", "Si 4.698 2.713 13.752", "Co 0.940 0.543 14.533", "Si 2.819 1.628 15.360", "Si 0.940 0.543 16.883", "Co 2.819 1.628 17.693", "Si 4.698 2.713 18.511", "Si 2.819 1.628 20.037", "Co 4.698 2.713 20.851", "Si 0.940 0.543 21.665"]}}, "free_path": {"highest_energy_mJ_per_m2": {"r2SCAN": 1716, "PBEsol": 1572, "RPBE": 1425, "LDA": 1684}, "agreement": "The methods agree on the sign. They span 291, or 18% of their mean size.", "its_share_of_the_vector": 0.5, "curve_r2SCAN": {"share_of_the_vector": [0.071, 0.143, 0.214, 0.286, 0.357, 0.429, 0.5, 0.571, 0.643, 0.714, 0.786, 0.857, 0.929], "energy_mJ_per_m2": [98.4, 313, 449, 715, 1168, 1573, 1716, 1573, 1168, 715, 449, 313, 98.4], "restoring_stress_GPa": [7.15, 6.12, 6.72, 14.28, 17.94, 10.72, 0.0, -10.72, -17.94, -14.28, -6.72, -6.12, -7.15], "expansion_along_the_normal_ang": [0.0, -0.11, -0.23, -0.27, -0.24, -0.15, -0.09, -0.15, -0.24, -0.27, -0.23, -0.11, 0.0], "move_to_the_side_ang": [0.04, 0.23, 0.38, 0.45, 0.45, 0.41, 0.37, 0.41, 0.45, 0.45, 0.38, 0.23, 0.04], "shortest_distance_across_the_plane_ang": ["Si–Co 2.37", "Si–Co 2.39", "Si–Co 2.39", "Si–Si 2.42", "Si–Si 2.40", "Si–Si 2.42", "Si–Si 2.45", "Si–Si 2.42", "Si–Si 2.40", "Si–Si 2.42", "Si–Co 2.39", "Si–Co 2.39", "Si–Co 2.37"]}, "at_the_highest_point_r2SCAN": {"on_the_coarser_mesh_mJ_per_m2": 1723, "nearest_inequivalent_atoms": [{"element": "Co", "height_ang": -4.66, "neighbours_ang": "1 Si at 2.273, 3 Si at 2.302, 3 Si at 2.340, 1 Si at 2.366", "bader_charge_e": -1.03}, {"element": "Si", "height_ang": -3.89, "neighbours_ang": "3 Co at 2.302, 1 Co at 2.464, 2 Si at 2.636, 1 Si at 2.651, 3 Si at 2.722", "bader_charge_e": 0.55}, {"element": "Si", "height_ang": -2.38, "neighbours_ang": "1 Co at 2.273, 2 Co at 2.366, 1 Co at 2.385, 2 Si at 2.589, 1 Si at 2.599, 2 Si at 2.636, 1 Si at 2.651", "bader_charge_e": 0.48}, {"element": "Co", "height_ang": -1.43, "neighbours_ang": "1 Si at 2.197, 2 Si at 2.229, 2 Si at 2.366, 1 Si at 2.385, 1 Si at 2.464", "bader_charge_e": -0.94}, {"element": "Si", "height_ang": -0.97, "neighbours_ang": "1 Co at 2.197, 2 Co at 2.229, 1 Si at 2.446, 2 Si at 2.589, 1 Si at 2.599", "bader_charge_e": 0.47}, {"element": "Co", "height_ang": 1.43, "neighbours_ang": "1 Si at 2.197, 2 Si at 2.229, 2 Si at 2.366, 1 Si at 2.385, 1 Si at 2.463", "bader_charge_e": -0.94}], "cell_ang": [[3.759, 0.0, 0.0], [1.879, 3.255, 0.0], [-0.617, -0.356, 22.037]], "atoms_ang": ["Si 0.076 0.044 0.815", "Co 1.956 1.129 1.629", "Si 3.835 2.214 2.467", "Si 1.955 1.129 3.957", "Co 3.834 2.214 4.832", "Si 0.075 0.043 5.601", "Si 3.824 2.208 7.105", "Co 0.077 0.044 8.064", "Si 1.937 1.119 8.523", "Si 3.236 1.868 10.456", "Co 5.097 2.943 10.915", "Si 1.350 0.779 11.874", "Si 5.098 2.944 13.378", "Co 1.339 0.773 14.147", "Si 3.218 1.858 15.022", "Si 1.338 0.773 16.513", "Co 3.217 1.858 17.350", "Si 5.097 2.943 18.165", "Si 3.218 1.858 19.693", "Co 5.097 2.943 20.508", "Si 1.338 0.773 21.324"]}}, "perfect_crystal_r2SCAN": {"space_group": "Fm-3m (225)", "unstrained_cell_to_which_the_indices_refer": {"a_ang": 5.316, "b_ang": 5.316, "c_ang": 5.316, "alpha": 90.0, "beta": 90.0, "gamma": 90.0}, "bulk_modulus_at_fixed_shape_and_sites_GPa": 197, "stress_xx_yy_zz_GPa_tension_positive": [3.6, 3.6, 9.0], "atoms": [{"element": "Si", "neighbours_ang": "3 Co at 2.319, 1 Co at 2.343, 3 Si at 2.652, 3 Si at 2.718", "bader_charge_e": 0.51}, {"element": "Co", "neighbours_ang": "6 Si at 2.319, 2 Si at 2.343", "bader_charge_e": -1.03}]}, "run_times": ["r²SCAN relaxation of the perfect crystal, in the DFT code (3 atoms): 17 s on 8 vCPUs (AMD EPYC).", "a search of paths of slip on the learned potential PET-MAD (12 atoms): 32 s on 16 vCPUs (AMD EPYC).", "r²SCAN single points of the perfect crystal, in the DFT code (21 atoms): 731 s on 8 vCPUs (Intel Xeon).", "r²SCAN relaxations and single points along a slip, in the DFT code, 3 runs (21 atoms): 228 to 4,126 s each on 16 vCPUs (AMD EPYC, AMD EPYC 9755).", "PBEsol search for the perfect crystal's volume, in the DFT code (3 atoms): 5 s on 8 vCPUs (AMD EPYC).", "PBEsol single points on r²SCAN's structures, in the DFT code (21 atoms): 95 s on 16 vCPUs (AMD EPYC).", "RPBE search for the perfect crystal's volume, in the DFT code (3 atoms): 7 s on 8 vCPUs (AMD EPYC).", "RPBE single points on r²SCAN's structures, in the DFT code (21 atoms): 116 s on 16 vCPUs (Intel Xeon).", "LDA search for the perfect crystal's volume, in the DFT code (3 atoms): 8 s on 8 vCPUs (AMD EPYC).", "LDA single points on r²SCAN's structures, in the DFT code (21 atoms): 137 s on 16 vCPUs (AMD EPYC 9755)."]}